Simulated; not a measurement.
{"formula": "Ti8PtAu3", "space_group": "P4/mmm", "property": "Bader charges", "method": {"name": "r²SCAN, with Bader's analysis of the density", "program": "our DFT code", "known_error": "In our tests on over 100 crystals, our DFT code's and VASP's mean charges of an element differed by 0.01 e in the median, and by about 0.3 e at most, in perchlorates, where our DFT code's match a calculation with all the electrons."}, "notes": ["A Bader charge is not an oxidation state: in a salt it's usually smaller, and in an alloy it also counts how the atoms share the space.", "Our own script averages the atoms' charges, and gives any maximum of the density on a bond between two like atoms of a non-metal or metalloid to those atoms.", "Electrons between the atoms, as in an electride, count as an atom's unless the density has a maximum there.", "The values leave out spin–orbit coupling."], "caution": "Some of these results are doubtful; see the notes after them.", "values": {"mean_charges_e": {"Ti": null, "Pt": -1.74, "Au": -1.4}, "mean_basin_volumes_Å3": {"Ti": 12.9, "Pt": 22.8, "Au": 23.6}, "electrons_outside_the_atoms_per_formula_unit": null}, "structure": {"cell": {"a": 3.065, "c": 21.388}, "sites": [["Ti", "2g", 0, 0, 0.159], ["Ti", "2g", 0, 0, 0.3302], ["Ti", "2h", 0.5, 0.5, 0.0767], ["Ti", "2h", 0.5, 0.5, 0.4143], ["Pt", "1a", 0, 0, 0], ["Au", "1b", 0, 0, 0.5], ["Au", "2h", 0.5, 0.5, 0.2443]], "relaxed_in": "r²SCAN", "starting_structure": "a guess, made by putting other elements into a structure that a learned potential had relaxed, and scaling its cell"}, "ground_state": {"method": "r²SCAN", "program": "our DFT code", "energy_above_hull_meV_per_atom": 62, "magnetic_order": "none"}, "notes_on_the_results": {"notes": ["The density has maxima away from the nuclei, whose 0.99 electrons per formula unit belong to no atom.", "Some are so faint that a small change of the density could remove them. Ti has +0.86 e with them and about +0.74 without, so its charge is not settled.", "The basins leave out 2% of the cell, where the density is under 0.001 electrons per bohr³ or belongs to no atom."]}, "run_times": {"this_property": ["Our DFT code, r²SCAN single point with Bader charges (12 atoms, 512 k-points): 1.8 min on 4 vCPUs (Intel Xeon)."]}}